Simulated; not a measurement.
{"material": "I4/mmm WSi₂(001) on I4/mmm Ba₄Sb₂O(001)", "family": "metals on semiconductors and insulators", "design": {"substrate": "Ba4Sb2O", "film": "WSi2", "fit": 1}, "method": "One abrupt interface between two stoichiometric slabs in vacuum, at 0 K, with the film strained to the substrate. Indices are on the axes of each space group's standard setting. Each crystal was relaxed beforehand in r²SCAN+rVV10 in VASP. The learned potential PET-MAD ranked its faces and endings, and with D3 chose the arrangement, and but for magnetic metals and some other magnets set the film's thinning and inner displacements and each slab's far face, which DFT holds as they are. r²SCAN+rVV10 in our DFT code (PAW, 480 eV, dipole correction) relaxed up to 6 Å on each side of the interface, and the same atoms of each slab alone, for up to three pairs of endings. The values are those of the pair with the highest work of separation less the cost of its two cuts, which is the potential's less what the bare slabs gain in DFT. Band edges are those of the unstrained bulk crystals in HSE06, plus any spin–orbit shift from r²SCAN in VASP, lined up by the atoms' potentials in each slab's middle, and followed to the interface along any field there.", "check_against_measurements": {"summary": "The barriers were compared with published measurements on 249 pairs, whatever face was measured and with a pair's two barriers related by its measured gap, and were 0.45 eV off for electrons and 0.53 for holes (root mean square), with the largest misses on wide gaps. Their differences between two substrates under one metal beat predicting none, though for electrons only narrowly without the gaps of over 5 eV, but those between two metals on one substrate didn't: they were 0.44 eV off against 0.38, though 70% of those measured at 0.2 eV or more had the right sign. The works were compared with those of 62 pairs, mostly from liquid drops on ceramics or glass and then raised by 28% (the median by which the solid metals' calculated surface energies exceed their liquids' measured surface tensions), and were 0.76 J/m² too high on average, most of all on nitrides, SiC and diamond, and their differences were worse than predicting none (1.04 against 0.54 J/m²). The dipole is unchecked. Where two metals' barriers were calculated to differ by 0.65 eV or more, the measured difference was typically a third of that, so a ranking of metals is the calculation's, and may not hold in real contacts. The 25 electron barriers that were calculated at 0.6 eV or less, with 1.5 eV or more for holes, were 0.5 eV too low on average. About a fifth of the library was added after this comparison: most of its magnets, ordered alloys and semimetals, every crystal of over 24 atoms, and those with Pr, Nd or a noble gas. Eleven electron barriers with those metals, seven of them Cr's, were then 0.77 eV off, or 0.43 without Cr on BN, which was 2.2 eV too low. Three more were stopped unfinished.", "properties": {"electron barrier": {"bar": "missed, with an error in a change of substrate of 0.63 eV, against a bar of 0.40 and 1.31 for predicting no change", "least_change_taken_as_resolved": "0.65 eV"}, "hole barrier": {"bar": "missed, with an error in a change of substrate of 0.80 eV, against a bar of 0.40 and 1.71 for predicting no change", "least_change_taken_as_resolved": "0.8 eV"}}, "failed": {"a barrier's change between two metals on one substrate": "an error of 0.44 eV, against a bar of 0.40 and 0.38 for predicting no change", "work of separation": "an error in a change of 1.04 J/m², against a bar of 0.45 and 0.54 for predicting no change"}}, "known_limit": "Against measurements of liquid metals on crystals with a gap, this method's works of separation did worse than predicting no change. They are those of ideal, clean faces, and can be many times the measured ones, above all on diamond, SiC and nitrides. Our DFT code often warns that a k-mesh, which is shifted off Γ, lacks the crystal's symmetry. For 107 bulk crystals with that warning, the HSE06 gaps were within 0.1 eV of VASP's. Its effect on the slabs is untested.", "warnings": ["Nothing tests how far the two crystals would react in time, or whether this interface could be grown. Other faces, endings or oxygen contents can give very different values."], "substrate": {"formula": "Ba4Sb2O", "space_group": "I4/mmm", "lattice_lengths_A": [5.251, 5.251, 18.231], "face": "(001)", "cells_in_the_ending": 1, "outer_planes_before_relaxing": "Ba, Sb at 0.6 Å", "on_the_relaxed_bare_face": "each element's outermost atom lies at a depth of 0.0 Å for Ba, 0.5 Å for Sb and 2.6 Å for O", "hse06_gap_eV": 0.96, "r2scan_rvv10_gap_without_spin_orbit_coupling_eV": 0.91, "spin_orbit_coupling_included": true, "bare_ionisation_energy_eV": 3.52, "bare_electron_affinity_eV": 2.56}, "film": {"formula": "WSi2", "space_group": "I4/mmm", "lattice_lengths_A": [3.204, 3.204, 7.795], "face": "(001)", "cells_in_the_ending": 1, "outer_planes_before_relaxing": "Si, W at 1.3 Å, Si at 2.6 Å", "on_the_relaxed_bare_face": "each element's outermost atom lies at a depth of 0.0 Å for Si and 1.2 Å for W", "note": "The lattice lengths are the unstrained crystal's, and the bare levels the strained film's.", "bare_work_function_eV": 4.6}, "fit": "5 cells of WSi₂(001) on 2 of Ba₄Sb₂O(001), with [2-10] along [1-10], in 55.2 Å² and 87 atoms; the film is strained by +3.7% and +3.7% in the plane and −1.2% along its normal", "values": {"electron_barrier_eV": 0.3, "hole_barrier_eV": 0.66, "work_of_separation_J_per_m2": 0.93, "shortest_distance_across_A": 2.88, "interface_dipole_eV": 1.74}, "standard_errors": {}, "definitions": {"electron_barrier_eV": "The substrate's conduction edge less the Fermi level.", "hole_barrier_eV": "The Fermi level less the substrate's valence edge.", "work_of_separation_J_per_m2": "The energy to part the interface into two relaxed slabs, with the film still strained.", "shortest_distance_across_A": "The shortest distance between an atom of the substrate and one of the film.", "interface_dipole_eV": "How far joining raises the film's levels against the substrate's, from where a common vacuum level puts them."}, "search": ["the learned potential PET-MAD, with D3's dispersion, relaxed 32 placings, and has a work of separation of 1.02 J/m² for this one", "Ba₄Sb₂O ends, before relaxing and in one cell of its face, in Ba, Sb at 0.6 Å", "WSi₂ ends, before relaxing and in one cell of its face, in Si, W at 1.3 Å, Si at 2.6 Å"], "other_endings": [], "bonding": "shortest distance across 2.88 Å (Si–Sb, the film's atom first); contacts within 1.17 times their covalent radii and 0.7 Å of both atoms' shortest: Si–Sb 3.6 per nm² at 2.88–2.89 Å, Si–Ba 7.3 per nm² at 2.96–3.42 Å", "structure": {"cell_A": [[5.251, 5.251, 0.0], [-5.251, 5.251, 0.0], [0.0, 0.0, 50.4]], "symbols": "Ba Sb Ba Ba O Sb Ba Ba Sb Ba Ba O Sb Ba Ba Sb Ba Ba O Sb Ba Ba Sb Ba Ba O Sb Ba Ba Sb Ba Ba O Sb Ba Ba Sb Ba Ba O Sb Ba Si W Si Si W Si Si W Si Si W Si Si W Si Si W Si Si W Si Si W Si Si W Si Si W Si Si W Si Si W Si Si W Si Si W Si Si W Si", "substrate_atoms": 42, "positions_from_the_learned_potential_A": [[-0.0, 0.0, 6.83], [-2.62, 7.88, 7.39], [-2.63, 5.25, 9.81], [0.0, 2.63, 9.81], [-5.25, 5.25, 9.46], [2.63, 2.63, 12.45], [0.0, 0.0, 13.05], [2.63, 2.63, 15.95], [-0.0, 10.5, 16.55], [0.0, 2.63, 19.05], [-2.63, 5.25, 19.05], [2.63, 2.63, 19.05], [0.0, 0.0, 21.56], [2.63, 2.63, 22.16], [-0.0, 10.5, 25.06], [2.63, 2.63, 25.66], [-2.62, 5.25, 28.25], [0.0, 2.62, 28.16], [0.01, 10.48, 28.07], [2.48, 2.68, 30.72], [-0.21, 10.27, 31.1], [-0.0, 5.25, 6.83], [-2.62, 2.63, 7.39], [2.62, 5.25, 9.81], [0.0, 7.88, 9.81], [0.01, 5.25, 9.46], [-2.63, 2.63, 12.45], [0.0, 5.25, 13.05], [2.63, 7.88, 15.95], [-0.0, 5.25, 16.55], [0.0, 7.88, 19.05], [2.63, 5.25, 19.05], [2.63, 7.88, 19.05], [0.0, 5.25, 21.56], [-2.63, 2.63, 22.16], [-0.0, 5.25, 25.06], [2.63, 7.88, 25.66], [2.63, 5.26, 28.04], [-0.0, 7.88, 28.06], [-0.01, 5.28, 28.09], [-2.47, 2.57, 30.72], [0.21, 5.47, 31.09], [-1.05, 4.73, 43.57], [-2.11, 6.83, 42.39], [-1.05, 4.73, 41.12], [-2.1, 6.84, 39.84], [-1.05, 4.74, 38.58], [-2.1, 6.85, 37.32], [-1.02, 4.72, 36.05], [-2.07, 6.83, 34.82], [-1.18, 4.65, 33.63], [2.1, 3.68, 43.57], [1.04, 5.78, 42.39], [2.1, 3.68, 41.12], [1.05, 5.79, 39.84], [2.1, 3.69, 38.58], [1.06, 5.78, 37.29], [2.11, 3.7, 35.97], [1.06, 5.78, 34.73], [2.21, 3.56, 33.42], [3.15, 6.83, 43.57], [-3.16, 3.68, 42.39], [3.15, 6.83, 41.12], [-3.15, 3.68, 39.84], [3.15, 6.84, 38.58], [-3.15, 3.67, 37.32], [3.14, 6.82, 35.97], [-3.19, 3.69, 34.82], [3.04, 6.95, 33.42], [-4.2, 5.78, 43.57], [-0.01, 2.63, 42.39], [-4.2, 5.78, 41.12], [-0.0, 2.63, 39.84], [-4.2, 5.79, 38.58], [-0.0, 2.63, 37.3], [-4.23, 5.8, 36.05], [-0.0, 2.63, 34.75], [-4.07, 5.87, 33.63], [-0.0, 7.88, 43.57], [4.2, 4.73, 42.39], [-0.0, 7.88, 41.12], [4.2, 4.74, 39.84], [-0.0, 7.89, 38.58], [4.18, 4.73, 37.29], [0.0, 7.88, 36.01], [4.19, 4.74, 34.73], [0.0, 7.88, 33.51]], "relaxed_positions_A": [[-0.0, 0.0, 6.83], [-2.62, 7.88, 7.39], [-2.63, 5.25, 9.81], [0.0, 2.63, 9.81], [-5.25, 5.25, 9.46], [2.63, 2.63, 12.45], [0.0, 0.0, 13.05], [2.63, 2.63, 15.95], [0.0, 10.5, 16.55], [0.0, 2.63, 19.05], [-2.63, 5.25, 19.05], [2.63, 2.63, 19.05], [0.0, 0.0, 21.56], [2.63, 2.63, 22.16], [0.0, 10.5, 25.06], [2.63, 2.63, 25.66], [-2.62, 5.25, 28.2], [0.0, 2.62, 28.13], [0.02, 10.48, 27.89], [2.48, 2.68, 30.7], [-0.13, 10.28, 31.1], [-0.0, 5.25, 6.83], [-2.62, 2.63, 7.39], [2.62, 5.25, 9.81], [0.0, 7.88, 9.81], [0.01, 5.25, 9.46], [-2.63, 2.63, 12.45], [0.0, 5.25, 13.05], [2.63, 7.88, 15.95], [0.0, 5.25, 16.55], [0.0, 7.88, 19.05], [2.63, 5.25, 19.05], [2.63, 7.88, 19.05], [0.0, 5.25, 21.56], [-2.63, 2.63, 22.16], [0.0, 5.25, 25.06], [2.63, 7.88, 25.66], [2.63, 5.25, 28.06], [-0.0, 7.88, 28.03], [-0.02, 5.27, 27.89], [-2.47, 2.56, 30.7], [0.14, 5.46, 31.1], [-1.05, 4.73, 43.58], [-2.11, 6.83, 42.4], [-1.05, 4.73, 41.13], [-2.1, 6.84, 39.85], [-1.05, 4.74, 38.59], [-2.1, 6.84, 37.31], [-1.02, 4.74, 36.04], [-2.06, 6.83, 34.78], [-1.17, 4.67, 33.63], [2.1, 3.68, 43.58], [1.04, 5.78, 42.4], [2.1, 3.68, 41.13], [1.05, 5.79, 39.85], [2.1, 3.69, 38.59], [1.06, 5.79, 37.3], [2.12, 3.69, 36.0], [1.1, 5.77, 34.76], [2.16, 3.59, 33.43], [3.15, 6.83, 43.58], [-3.16, 3.68, 42.4], [3.15, 6.83, 41.13], [-3.15, 3.69, 39.85], [3.15, 6.84, 38.59], [-3.16, 3.68, 37.31], [3.13, 6.84, 36.0], [-3.2, 3.7, 34.78], [3.09, 6.93, 33.43], [-4.2, 5.78, 43.58], [-0.01, 2.63, 42.4], [-4.2, 5.78, 41.13], [-0.0, 2.64, 39.85], [-4.2, 5.79, 38.59], [-0.0, 2.64, 37.3], [-4.23, 5.79, 36.04], [-0.0, 2.64, 34.72], [-4.09, 5.85, 33.63], [-0.0, 7.89, 43.58], [4.2, 4.73, 42.4], [-0.0, 7.88, 41.13], [4.2, 4.74, 39.85], [-0.0, 7.89, 38.59], [4.18, 4.73, 37.3], [-0.0, 7.89, 36.0], [4.14, 4.76, 34.76], [-0.0, 7.89, 33.51]], "largest_force_eV_per_A": 0.05}, "run_times": ["structure search with the learned potential PET-MAD and D3 (87 atoms): 113 s on 16 vCPUs (AMD EPYC).", "r²SCAN+rVV10 potentials and edges of a bulk crystal in our DFT code (7 atoms): 7 s on 16 vCPUs (AMD EPYC).", "HSE06 band edges of a bulk crystal in our DFT code (7 atoms): 7 s on 16 vCPUs (AMD EPYC).", "r²SCAN+rVV10 relaxation of a slab in our DFT code, 3 runs (42 to 87 atoms): 24 to 113 s each on 16 vCPUs (AMD EPYC).", "r²SCAN+rVV10 single point of a slab in our DFT code, 3 runs (42 to 87 atoms): 10 to 117 s each on 16 vCPUs (AMD EPYC, Intel Xeon)."]}